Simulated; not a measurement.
{"material": "Fd-3m YNi₂(110) on F-43m ZnSe(110)", "family": "metals on semiconductors and insulators", "design": {"substrate": "ZnSe", "film": "YNi2", "fit": 1}, "method": "One abrupt interface between two stoichiometric slabs in vacuum, at 0 K, with the film strained to the substrate. Each crystal was relaxed beforehand in r²SCAN+rVV10 in VASP. The learned potential PET-MAD ranked its faces and endings, and with D3 chose the arrangement, and but for a ferromagnet set the film's thinning and inner displacements and each slab's far face, which DFT holds as they are. r²SCAN+rVV10 in our DFT code (PAW, 480 eV, dipole correction) relaxed up to 6 Å on each side of the interface, and the same atoms of each slab alone, for up to three pairs of endings. The values are those of the pair with the highest work of separation less what its two cuts cost in the potential. Band edges are those of the unstrained bulk crystals in HSE06, plus any spin–orbit shift from r²SCAN in VASP, lined up by the atoms' potentials in each slab's middle, and followed to the interface along any field there.", "check_against_measurements": {"summary": "The barriers were compared with published measurements on 249 pairs, whatever face was measured and with a pair's two barriers related by its measured gap, and were 0.45 eV off for electrons and 0.53 for holes (root mean square), with the largest misses on wide gaps. Their differences between two substrates under one metal beat predicting none, though for electrons only narrowly without the gaps of over 5 eV, but those between two metals on one substrate didn't: they were 0.44 eV off against 0.38, though 70% of those measured at 0.2 eV or more had the right sign. The works were compared with those of 62 pairs, mostly from liquid drops on ceramics or glass and then raised by 28% (the median by which the solid metals' calculated surface energies exceed their liquids' measured surface tensions), and were 0.76 J/m² too high on average, most of all on nitrides, SiC and diamond, and their differences were worse than predicting none (1.04 against 0.54 J/m²). The dipole is unchecked. Where two metals' barriers were calculated to differ by 0.65 eV or more, the measured difference was typically a third of that, so a ranking of metals is the calculation's, and may not hold in real contacts. The 25 electron barriers that were calculated at 0.6 eV or less, with 1.5 eV or more for holes, were 0.5 eV too low on average. About a fifth of the library was added after this comparison: most of its magnets, ordered alloys and semimetals, every crystal of over 24 atoms, and those with Pr, Nd or a noble gas. Eleven electron barriers with those metals, seven of them Cr's, were then 0.77 eV off, or 0.43 without Cr on BN, which was 2.2 eV too low. Three more were stopped unfinished.", "properties": {"electron barrier": {"bar": "missed, with an error in a change of substrate of 0.63 eV, against a bar of 0.40 and 1.31 for predicting no change", "least_change_taken_as_resolved": "0.65 eV"}, "hole barrier": {"bar": "missed, with an error in a change of substrate of 0.80 eV, against a bar of 0.40 and 1.71 for predicting no change", "least_change_taken_as_resolved": "0.8 eV"}}, "failed": {"a barrier's change between two metals on one substrate": "an error of 0.44 eV, against a bar of 0.40 and 0.38 for predicting no change", "work of separation": "an error in a change of 1.04 J/m², against a bar of 0.45 and 0.54 for predicting no change"}}, "warnings": ["Nothing tests whether the two crystals would react, or whether this interface could be grown. Other faces, endings or oxygen contents can give very different values."], "caution": "Some of these results are doubtful; see the notes after them.", "substrate": {"formula": "ZnSe", "space_group": "F-43m", "lattice_lengths_A": [5.645, 5.645, 5.645], "face": "(110)", "cells_in_the_ending": 1, "outer_planes_before_relaxing": "ZnSe, ZnSe at 2.0 Å", "hse06_gap_eV": 2.34, "spin_orbit_coupling_included": true, "bare_ionisation_energy_eV": 6.18, "bare_electron_affinity_eV": 3.84}, "film": {"formula": "YNi2", "space_group": "Fd-3m", "lattice_lengths_A": [7.101, 7.101, 7.101], "face": "(110)", "cells_in_the_ending": 1, "outer_planes_before_relaxing": "Ni, Y₂Ni₂ at 1.3 Å, Ni₂ at 2.5 Å", "bare_work_function_eV": 3.75}, "fit": "2 cells of YNi₂(110) on 3 of ZnSe(110), with [001] along [1-1-2], in 67.6 Å² and 120 atoms; the film is strained by −2.6% and −2.6% in the plane and +2.4% along its normal", "values": {"electron_barrier_eV": 0.76, "hole_barrier_eV": 1.58, "work_of_separation_J_per_m2": 2.07, "shortest_distance_across_A": 2.33, "interface_dipole_eV": -0.85}, "standard_errors": {"work_of_separation_J_per_m2": 0.02, "electron_barrier_eV": 0.04, "hole_barrier_eV": 0.04, "interface_dipole_eV": 0.23, "shortest_distance_across_A": 0.06}, "definitions": {"electron_barrier_eV": "The substrate's conduction edge less the Fermi level.", "hole_barrier_eV": "The Fermi level less the substrate's valence edge.", "work_of_separation_J_per_m2": "The energy to part the interface into two relaxed slabs, with the film still strained.", "shortest_distance_across_A": "The shortest distance between an atom of the substrate and one of the film.", "interface_dipole_eV": "How far joining raises the film's levels against the substrate's, from where a common vacuum level puts them.", "standard_errors": "Rough allowances for tied endings, a field in a slab or charge in r²SCAN's bands. They aren't statistical, and leave out the method's own error."}, "search": ["the learned potential PET-MAD, with D3's dispersion, relaxed 32 placings of 3 pairs of endings, and has a work of separation of 2.22 J/m² for this one", "ZnSe ends, before relaxing and in one cell of its face, in ZnSe, ZnSe at 2.0 Å", "YNi₂ ends, before relaxing and in one cell of its face, in Ni, Y₂Ni₂ at 1.3 Å, Ni₂ at 2.5 Å"], "other_endings": ["in the same DFT with YNi₂ ending in Ni₂, Y₂Ni₂ at 1.3 Å, Ni₂ at 2.5 Å, which ranks 0.01 J/m² behind: electron barrier 0.69 eV, hole barrier 1.66 eV, dipole −0.39 eV and work of separation 2.10 J/m²", "in the same DFT with YNi₂ ending in Y₂Ni₂, Ni₂ at 1.3 Å, Y₂Ni₂ at 2.5 Å, which ranks 0.12 J/m² behind: electron barrier 0.55 eV, hole barrier 1.79 eV, dipole −1.23 eV and work of separation 2.00 J/m²", "another pair of endings ties with the first, in this ranking or in the potential's alone, so its values could have come first"], "bonding": "shortest distance across 2.33 Å (Ni–Se, the film's atom first); contacts within 1.17 times their covalent radii and 0.7 Å of both atoms' shortest: Ni–Se 3.0 per nm² at 2.33–2.50 Å, Ni–Zn 11.8 per nm² at 2.34–2.73 Å, Y–Se 8.9 per nm² at 2.78–3.05 Å, Y–Zn 5.9 per nm² at 2.99–3.08 Å", "structure": {"cell_A": [[3.991, 5.645, 0.0], [-7.983, 5.645, 0.0], [0.0, 0.0, 46.08]], "symbols": "Zn Se Zn Se Zn Se Zn Se Zn Se Zn Se Zn Se Zn Se Zn Se Zn Se Zn Se Zn Se Zn Se Zn Se Zn Se Zn Se Zn Se Zn Se Zn Se Zn Se Zn Se Zn Se Zn Se Zn Se Zn Se Zn Se Zn Se Zn Se Zn Se Zn Se Ni Y Y Ni Ni Ni Ni Y Y Ni Ni Ni Ni Y Y Ni Ni Ni Ni Y Y Ni Ni Ni Ni Y Y Ni Ni Ni Ni Y Y Ni Ni Ni Ni Y Y Ni Ni Ni Ni Y Y Ni Ni Ni Ni Y Y Ni Ni Ni Ni Y Y Ni Ni Ni", "substrate_atoms": 60, "positions_from_the_learned_potential_A": [[-2.0, 8.88, 7.66], [-3.99, 4.36, 7.03], [-3.99, 5.63, 9.1], [-2.0, 7.05, 9.2], [-1.99, 8.48, 11.2], [-3.99, 9.9, 11.15], [-3.99, 5.64, 13.17], [-2.0, 7.06, 13.17], [-2.0, 8.47, 15.16], [-3.99, 9.88, 15.16], [-3.99, 5.64, 17.16], [-2.0, 7.06, 17.16], [-2.0, 8.47, 19.15], [-3.99, 9.88, 19.15], [-4.02, 5.61, 21.17], [-2.03, 7.03, 21.15], [-2.05, 8.43, 23.11], [-3.91, 9.97, 23.27], [0.49, 8.06, 26.06], [-2.16, 6.89, 25.12], [1.99, 3.24, 7.66], [-3.99, 10.0, 7.03], [-3.99, 11.28, 9.1], [-5.99, 7.05, 9.2], [2.0, 2.83, 11.2], [0.0, 4.25, 11.15], [0.0, 0.0, 13.17], [-5.99, 7.06, 13.17], [2.0, 2.82, 15.16], [0.0, 4.23, 15.16], [0.0, 0.0, 17.16], [-5.99, 7.06, 17.16], [2.0, 2.82, 19.15], [0.0, 4.23, 19.15], [-7.93, 5.62, 21.18], [-5.97, 7.08, 21.18], [-5.89, 8.59, 23.09], [-0.02, 4.21, 23.02], [-3.64, 10.87, 25.75], [-5.99, 7.52, 25.28], [-2.0, 3.24, 7.66], [-0.0, 4.36, 7.03], [0.0, 5.63, 9.1], [2.0, 7.05, 9.2], [-1.99, 2.83, 11.2], [-3.99, 4.25, 11.15], [0.0, 5.64, 13.17], [2.0, 7.06, 13.17], [-2.0, 2.82, 15.16], [-3.99, 4.23, 15.16], [0.0, 5.64, 17.16], [2.0, 7.06, 17.16], [-2.0, 2.82, 19.15], [-3.99, 4.23, 19.15], [-0.02, 5.69, 21.08], [2.01, 7.01, 21.08], [-2.03, 2.87, 22.93], [-4.04, 4.2, 23.24], [-0.03, 5.32, 25.15], [-1.75, 1.25, 24.81], [1.72, 5.68, 39.05], [0.09, 3.37, 38.36], [-4.65, 9.37, 38.37], [-0.26, 0.74, 37.86], [-2.28, 2.17, 37.86], [-6.2, 7.19, 36.88], [1.68, 5.63, 36.75], [-3.81, 10.57, 35.52], [-0.74, 2.2, 35.53], [-0.29, 4.97, 35.57], [1.71, 3.55, 35.57], [1.71, 5.67, 34.23], [-6.26, 7.09, 34.25], [0.21, 3.54, 32.98], [-4.76, 9.22, 32.98], [-0.28, 0.73, 32.98], [-2.27, 2.15, 32.98], [-6.25, 7.07, 31.73], [1.74, 5.69, 31.73], [-3.75, 10.57, 30.41], [-0.69, 2.24, 30.3], [-0.28, 4.98, 30.53], [1.73, 3.55, 30.5], [1.6, 5.51, 29.22], [-6.36, 7.13, 29.19], [-0.24, 2.76, 26.78], [-4.78, 8.83, 27.69], [-0.38, 0.49, 28.06], [-2.4, 2.03, 28.19], [1.59, 5.66, 26.85], [-2.27, 8.5, 39.05], [-3.9, 6.2, 38.36], [-0.66, 6.55, 38.37], [-4.26, 3.56, 37.86], [-6.27, 4.99, 37.86], [-2.21, 4.37, 36.88], [-2.31, 8.45, 36.75], [0.19, 7.75, 35.52], [-4.74, 5.02, 35.53], [-4.28, 7.79, 35.57], [-2.28, 6.38, 35.57], [-2.28, 8.49, 34.23], [-2.27, 4.27, 34.25], [-3.79, 6.37, 32.98], [-0.77, 6.4, 32.98], [-4.27, 3.56, 32.98], [-6.27, 4.97, 32.98], [-2.29, 4.28, 31.75], [-2.25, 8.55, 31.72], [0.18, 7.83, 30.46], [-4.58, 5.28, 29.98], [-4.25, 7.88, 30.44], [-2.21, 6.44, 30.5], [-2.24, 8.53, 29.19], [-2.21, 4.21, 29.27], [-4.45, 5.3, 25.9], [-1.12, 6.2, 27.85], [-4.18, 3.58, 27.98], [-6.36, 4.96, 27.9], [-2.06, 8.64, 26.64]], "relaxed_positions_A": [[-2.0, 8.88, 7.66], [-3.99, 4.36, 7.03], [-3.99, 5.63, 9.1], [-2.0, 7.05, 9.2], [-1.99, 8.48, 11.2], [-3.99, 9.9, 11.15], [-3.99, 5.64, 13.17], [-2.0, 7.06, 13.17], [-2.0, 8.47, 15.16], [-3.99, 9.88, 15.16], [-3.99, 5.64, 17.16], [-2.0, 7.06, 17.16], [-2.0, 8.47, 19.15], [-3.99, 9.88, 19.15], [-4.03, 5.61, 21.19], [-2.04, 7.04, 21.14], [-2.07, 8.44, 23.12], [-3.92, 9.99, 23.24], [0.49, 8.03, 26.1], [-2.16, 6.91, 25.13], [1.99, 3.24, 7.66], [-3.99, 10.0, 7.03], [-3.99, 11.28, 9.1], [-5.99, 7.05, 9.2], [2.0, 2.83, 11.2], [0.0, 4.25, 11.15], [0.0, 0.0, 13.17], [-5.99, 7.06, 13.17], [2.0, 2.82, 15.16], [0.0, 4.23, 15.16], [0.0, 0.0, 17.16], [-5.99, 7.06, 17.16], [2.0, 2.82, 19.15], [0.0, 4.23, 19.15], [-7.94, 5.63, 21.18], [-5.97, 7.09, 21.17], [-5.89, 8.59, 23.09], [-0.03, 4.21, 23.03], [-3.61, 10.68, 25.8], [-5.96, 7.51, 25.27], [-2.0, 3.24, 7.66], [-0.0, 4.36, 7.03], [0.0, 5.63, 9.1], [2.0, 7.05, 9.2], [-1.99, 2.83, 11.2], [-3.99, 4.25, 11.15], [0.0, 5.64, 13.17], [2.0, 7.06, 13.17], [-2.0, 2.82, 15.16], [-3.99, 4.23, 15.16], [0.0, 5.64, 17.16], [2.0, 7.06, 17.16], [-2.0, 2.82, 19.15], [-3.99, 4.23, 19.15], [-0.03, 5.69, 21.1], [2.0, 7.01, 21.06], [-2.06, 2.87, 22.93], [-4.06, 4.21, 23.24], [-0.03, 5.34, 25.18], [-1.82, 1.21, 24.75], [1.72, 5.66, 39.1], [0.09, 3.36, 38.41], [-4.66, 9.35, 38.42], [-0.27, 0.72, 37.91], [-2.28, 2.15, 37.91], [-6.2, 7.17, 36.93], [1.68, 5.61, 36.8], [-3.81, 10.55, 35.56], [-0.75, 2.18, 35.58], [-0.29, 4.95, 35.62], [1.71, 3.54, 35.62], [1.71, 5.65, 34.28], [-6.27, 7.07, 34.3], [0.2, 3.53, 33.03], [-4.76, 9.21, 33.03], [-0.28, 0.72, 33.03], [-2.28, 2.13, 33.03], [-6.25, 7.07, 31.78], [1.74, 5.69, 31.76], [-3.74, 10.56, 30.46], [-0.66, 2.26, 30.27], [-0.26, 5.0, 30.56], [1.75, 3.56, 30.52], [1.62, 5.54, 29.26], [-6.35, 7.09, 29.27], [-0.27, 2.66, 26.68], [-4.8, 8.79, 27.79], [-0.36, 0.47, 28.05], [-2.38, 2.04, 28.21], [1.6, 5.66, 26.88], [-2.27, 8.48, 39.1], [-3.9, 6.18, 38.41], [-0.66, 6.53, 38.42], [-4.26, 3.54, 37.91], [-6.27, 4.97, 37.91], [-2.21, 4.35, 36.93], [-2.31, 8.43, 36.8], [0.18, 7.73, 35.56], [-4.74, 5.0, 35.58], [-4.28, 7.77, 35.62], [-2.28, 6.36, 35.62], [-2.28, 8.47, 34.28], [-2.28, 4.25, 34.3], [-3.79, 6.35, 33.03], [-0.77, 6.38, 33.03], [-4.27, 3.54, 33.03], [-6.27, 4.95, 33.03], [-2.28, 4.28, 31.78], [-2.25, 8.53, 31.78], [0.2, 7.83, 30.52], [-4.56, 5.3, 30.0], [-4.24, 7.87, 30.5], [-2.2, 6.44, 30.54], [-2.23, 8.52, 29.22], [-2.23, 4.21, 29.32], [-4.42, 5.29, 25.92], [-1.1, 6.19, 27.9], [-4.16, 3.54, 28.02], [-6.35, 4.97, 27.95], [-2.09, 8.67, 26.66]], "largest_force_eV_per_A": 0.056}, "notes_on_the_results": {"known_limit": "The crystals have begun to react or mix, which the values include, where atoms have lost at least half of their shortest bonds to their own crystal and are bonded to the other: 1 Y of YNi₂ (from Ni to Se). Against measurements of liquid metals on crystals with a gap, this method's works of separation did worse than predicting no change. They are those of ideal, clean faces, and can be many times the measured ones, above all on diamond, SiC and nitrides. Where a line on other endings gives only their values, their warnings weren't printed. Such an ending may have a field, charge in its bands, next to no gap or rearranged atoms, as about half of those in a test of junctions did. Our DFT code often warns that a k-mesh, which is shifted off Γ, lacks the crystal's symmetry. For 107 bulk crystals with that warning, the HSE06 gaps were within 0.1 eV of VASP's. Its effect on the slabs is untested.", "warnings": ["The interface has rearranged, moving an atom of Zn in ZnSe by 3.4 Å and an atom of Y in YNi₂ by 2.3 Å. The work includes that, and another search could end elsewhere."]}, "run_times": ["structure search with the learned potential PET-MAD and D3 (120 atoms): 434 s on 16 vCPUs (AMD EPYC).", "r²SCAN+rVV10 potentials and edges of a bulk crystal in our DFT code (2 atoms): 5 s on 16 vCPUs (Intel Xeon).", "HSE06 band edges of a bulk crystal in our DFT code (2 atoms): 6 s on 16 vCPUs (AMD EPYC).", "r²SCAN+rVV10 relaxation of a slab in our DFT code, 7 runs (60 to 120 atoms): 22 to 504 s each on 16 vCPUs (AMD EPYC, Intel Xeon).", "r²SCAN+rVV10 single point of a slab in our DFT code, 7 runs (60 to 120 atoms): 75 to 1,549 s each on 16 vCPUs (Intel Xeon)."]}